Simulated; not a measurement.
{"series": "Single impacts of Xe at 50 eV on fluorinated monoclinic HfO₂(-111), with 18.3 F per nm², along the normal", "what_changes": "the aim", "about": "These values are gathered from the members' own records, and the series may have further members that aren't given here. A pair of members is compared in the methods that have both. The methods disagree on it if two put it in opposite orders, each by more than any stated margin, and it's otherwise too close to tell if one is within that margin. Signs are counted likewise. A percentage is null where the mean size is within the margin. Agreement between methods doesn't show that they're right.", "quantities": [{"quantity": "the share of its energy that the projectile takes away, in %", "methods_and_checks": ["Each value is from one trajectory of a neutral atom into a slab at rest, by Born–Oppenheimer dynamics in VASP in the functional that is named. It hasn't been checked against measurements. The periodic cells are small, which can change what leaves and the damage. Such cells were tested against much larger ones with Ar, on a learned potential. Where either cell lost an atom off its top, both lost as many in about 70%. The counts of broken bonds differed by 28% of their mean. Bonds are judged by distance."], "members": [{"member": "a point 0.1 Å from the highest Hf atom", "note": "In r²SCAN: The Xe is reflected, and keeps 1.79 eV (3.6% of its energy). Nothing else leaves within 550 fs. Once relaxed, atoms of the slab that have moved by over 1 Å: 1 Hf, 1 O and 8 F (the deepest began 1.7 Å beneath the host's top), of which 2 took a like atom's place. The furthest move is 2.92 Å. Bonds between its remaining atoms that are broken: 9 Hf–F and 4 Hf–O. New ones: 6 Hf–F and 1 Hf–O (2.11 to 2.57 Å). Its own record lists a doubt.", "r²SCAN": 3.6}, {"member": "point 1 of an evenly scattered sequence", "note": "In r²SCAN: The Xe is reflected, and keeps 3.15 eV (6.3% of its energy). Nothing else leaves within 472 fs. Once relaxed, atoms of the slab that have moved by over 1 Å: 3 Hf, 4 O and 8 F (the deepest began 1.7 Å beneath the host's top), of which 1 took a like atom's place. The furthest move is 2.56 Å. Bonds between its remaining atoms that are broken: 8 Hf–F and 7 Hf–O. New ones: 5 Hf–O and 2 Hf–F (2.10 to 2.67 Å).", "r²SCAN": 6.3}]}, {"quantity": "the projectile's greatest depth beneath the host's highest atom, in Å", "methods_and_checks": ["Each value is from one trajectory of a neutral atom into a slab at rest, by Born–Oppenheimer dynamics in VASP in the functional that is named. It hasn't been checked against measurements."], "members": [{"member": "a point 0.1 Å from the highest Hf atom", "note": "Its own record lists a doubt.", "r²SCAN": -1.43}, {"member": "point 1 of an evenly scattered sequence", "r²SCAN": 0.1}]}, {"quantity": "the greatest kinetic energy of any of the slab's atoms, in eV", "methods_and_checks": ["Each value is from one trajectory of a neutral atom into a slab at rest, by Born–Oppenheimer dynamics in VASP in the functional that is named. It hasn't been checked against measurements."], "members": [{"member": "a point 0.1 Å from the highest Hf atom", "note": "Its own record lists a doubt.", "r²SCAN": 18.41}, {"member": "point 1 of an evenly scattered sequence", "r²SCAN": 9.34}]}, {"quantity": "the potential energy at the step with the greatest force on the projectile, in eV", "methods_and_checks": ["Single points in VASP on structures from one r²SCAN trajectory for each member, counted from the slab at rest and the projectile far away. All the methods share those structures, and what an impact leaves is partly chance, so their agreement doesn't make a jump between members a trend. No such energy has been checked against a measurement."], "members": [{"member": "a point 0.1 Å from the highest Hf atom", "note": "Its own record lists a doubt.", "r²SCAN": 19.37, "r²SCAN+rVV10": 18.98, "PBEsol": 18.17, "RPBE": 20.36}, {"member": "point 1 of an evenly scattered sequence", "r²SCAN": 20.41, "r²SCAN+rVV10": 19.99, "PBEsol": 18.96, "RPBE": 21.44}], "agreement": {"margin": 0.2, "all methods": {"on_each_member's_sign": {"agree": 2, "disagree": 0}, "on_each_pair's_order": {"agree": 1, "disagree": 0}}, "r²SCAN+rVV10 against r²SCAN": {"on_each_member's_sign": {"agree": 2, "disagree": 0}, "on_each_pair's_order": {"agree": 1, "disagree": 0}, "mean_difference": -0.405, "mean_absolute_difference_as_percent_of_the_mean_size": 2.0, "mean_absolute_difference_in_changes_between_members_as_percent_of_their_mean_size": 2.9}, "PBEsol against r²SCAN": {"on_each_member's_sign": {"agree": 2, "disagree": 0}, "on_each_pair's_order": {"agree": 1, "disagree": 0}, "mean_difference": -1.32, "mean_absolute_difference_as_percent_of_the_mean_size": 6.7, "mean_absolute_difference_in_changes_between_members_as_percent_of_their_mean_size": 24.0}, "RPBE against r²SCAN": {"on_each_member's_sign": {"agree": 2, "disagree": 0}, "on_each_pair's_order": {"agree": 1, "disagree": 0}, "mean_difference": 1.01, "mean_absolute_difference_as_percent_of_the_mean_size": 5.1, "mean_absolute_difference_in_changes_between_members_as_percent_of_their_mean_size": 3.8}}}, {"quantity": "the lasting energy of the relaxed slab and of all that left it, in eV", "methods_and_checks": ["Single points in VASP on structures from one r²SCAN trajectory for each member, counted from the slab at rest and the projectile far away. All the methods share those structures, and what an impact leaves is partly chance, so their agreement doesn't make a jump between members a trend. No such energy has been checked against a measurement. The periodic cells are small, which can change what leaves and the damage. Such cells were tested against much larger ones with Ar, on a learned potential. Where either cell lost an atom off its top, both lost as many in about 70%. The counts of broken bonds differed by 28% of their mean. Bonds are judged by distance."], "members": [{"member": "a point 0.1 Å from the highest Hf atom", "note": "Its own record lists a doubt.", "r²SCAN": 1.34, "r²SCAN+rVV10": 1.59, "PBEsol": 1.22, "RPBE": 0.11}, {"member": "point 1 of an evenly scattered sequence", "r²SCAN": 3.53, "r²SCAN+rVV10": 3.91, "PBEsol": 3.27, "RPBE": 1.75}], "agreement": {"margin": 0.3, "all methods": {"on_each_member's_sign": {"agree": 1, "disagree": 0, "too_close_to_tell": 1}, "on_each_pair's_order": {"agree": 1, "disagree": 0}}, "r²SCAN+rVV10 against r²SCAN": {"on_each_member's_sign": {"agree": 2, "disagree": 0}, "on_each_pair's_order": {"agree": 1, "disagree": 0}, "mean_difference": 0.315, "mean_absolute_difference_as_percent_of_the_mean_size": 12.9, "mean_absolute_difference_in_changes_between_members_as_percent_of_their_mean_size": 5.9}, "PBEsol against r²SCAN": {"on_each_member's_sign": {"agree": 2, "disagree": 0}, "on_each_pair's_order": {"agree": 1, "disagree": 0}, "mean_difference": -0.19, "mean_absolute_difference_as_percent_of_the_mean_size": 7.8, "mean_absolute_difference_in_changes_between_members_as_percent_of_their_mean_size": 6.4}, "RPBE against r²SCAN": {"on_each_member's_sign": {"agree": 1, "disagree": 0, "too_close_to_tell": 1}, "on_each_pair's_order": {"agree": 1, "disagree": 0}, "mean_difference": -1.5, "mean_absolute_difference_as_percent_of_the_mean_size": 61.8, "mean_absolute_difference_in_changes_between_members_as_percent_of_their_mean_size": 25.1}}}]}